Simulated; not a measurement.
{"formula": "VNiPt4", "space_group": "Cmmm", "property": "magnetic ground state among collinear orders", "method": {"name": "r²SCAN", "program": "dft", "known_error": "On metals of V to Ni other than oxides and halides in our tests, it told rightly whether a magnet has a net moment or is an antiferromagnet in 82 of 96, made strong magnets' net moments 14% too large on average, and gave moments to 13 of 22 that have no magnetic order. Its competing phases and elements may have used any of our builds. Put on one zero, their energies agreed within 0.13 meV per atom in nine of ten, but about one magnetic run in fifty ended in another state."}, "notes": ["The moments are spins alone, and a site's is that within a sphere whose radius is about 0.4 of its atom's shortest bond.", "A label such as Pt1 counts that element's sites, in the structure's order.", "The values with spin–orbit coupling rest on a further run, with no atom moved and the spins started along c. All the others leave it out.", "Moments that are too large can reverse the polarisation's sign, as they do in iron.", "In our tests r²SCAN made most magnetic metals' net moments too large, a few by over half. A weak moment can be several times too large, and even a large one may not be real."], "caution": "Some of these results are doubtful; see the notes after them.", "values": {"magnetic_order": "ferromagnetic", "kind_of_order_is_decided_in_this_method": true, "net_moment_μB_per_formula_unit": 0.99, "magnetisation_T": 0.14, "site_moments_μB": {"Ni": 0.69, "Pt1": 0.1, "Pt2": 0.07}, "spin_polarisation_at_fermi_level_percent": -40, "with_spin_orbit": {"sizes_of_spin_moments_μB": {"Ni": 0.66}, "net_spin_moment_μB_per_formula_unit": 0.93}, "without_it_on_the_same_k_points": {"sizes_of_spin_moments_μB": {"Ni": 0.71}, "net_spin_moment_μB_per_formula_unit": 0.97}, "list_of_orders": [{"order": "parallel spins", "energy_meV_per_magnetic_atom": 0}, {"order": "spins opposed in half of the Ni–Ni pairs at 3.85 Å, none at 3.87 Å and 1/4 at 5.99 Å", "energy_meV_per_magnetic_atom": 20}, {"order": "spins opposed in all of the Ni–Ni pairs at 3.85 Å, none at 3.87 Å and half at 5.99 Å (0.5 μB on Ni)", "energy_meV_per_magnetic_atom": 23}, {"order": "spins opposed in none of the Ni–Ni pairs at 3.85 Å, all at 3.87 Å and all at 5.99 Å (0.5 μB on Ni)", "energy_meV_per_magnetic_atom": 24}]}, "structure": {"cell": {"a": 3.854, "b": 11.361, "c": 3.867}, "sites": [["V", "2a", 0, 0, 0], ["Ni", "2c", 0.5, 0, 0.5], ["Pt", "4i", 0, 0.3481, 0], ["Pt", "4j", 0, 0.1571, 0.5]], "relaxed_in": "r²SCAN", "starting_structure": "a guess, made by putting other elements into another crystal's structure, and relaxing or resizing it with learned potentials"}, "ground_state": {"method": "r²SCAN", "program": "dft", "energy_above_hull_meV_per_atom": 0}, "notes_on_the_results": {"notes": ["By their coarse meshes of k-points, the list's energies can be several meV off.", "The polarisation is averaged over about 0.1 eV, and is negative since it favours the minority spin.", "This is the lowest state found from eight collinear starts. The list's distances and energies, per Ni, are from rougher runs with fewer k-points, on the structure relaxed from parallel spins. With the two compared states relaxed and with the full k-points, the best other state of short period (spins opposed in all of the pairs at 3.85 Å, none at 3.87 Å and half at 5.99 Å) lies 21 meV per Ni higher. An order that turns over less often, as with two layers up and two down, or unevenly, as with one spin in four, lies closer to parallel spins, at +20 meV per Ni in the rougher runs, but isn't counted as the best other state. The list leaves out further states, from +26 up."]}}